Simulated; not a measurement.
{"reaction": "Hf(CH3)2Cp2 + Si(O)(OSiH3)2 → Hf(OSi(CH3)(OSiH3)2)(CH3)Cp2", "site": "Si(O)(OSiH3)2 stands for a silanone, which is an Si=O. The surface is silica.", "what": "Addition across Si=O. It breaks Hf–C, and makes Hf–O and Si–C.", "abbreviations": {"Cp": "cyclopentadienyl, C5H5"}, "about": "In area-selective deposition, unwanted growth often starts at a few sites or flaws of the surface that should stay bare. This is one first reaction at such a site, of a precursor, a fragment of one, an inhibitor, a co-reactant or a by-product. The second reactant is a small molecule that stands for one site of a surface, and its other groups only cap the bonds that would go on into the solid. It's free in the gas, so it lacks the solid's stiffness, crowding and neighbouring sites, and a cap that bends round and binds can set a value or a trend. Each molecule is taken as a monomer, though some dimerise, as many of Al's do. The entropies and rates are those of two free molecules, so they don't give a chance of sticking to a surface. The reaction was listed by rule, so the same pair may react faster in another way, and its molecules may never have been made. A complex may be held by a cap, and needn't be the lowest. Formulas show which atoms were joined at the start, and no multiple bonds.", "method": {"program": "PySCF 2.15.1, in Gaussian basis sets with density fitting. Elements beyond Kr have scalar-relativistic core potentials, and lighter ones no relativity.", "search": "The learned potential OrbMol-v2 searched each molecule's shapes, conformers and spins. It sought the path from random guesses with the bonds half made, and by drawing the free molecules together, and followed each saddle down on both sides. Isomers of one complex are taken to interconvert freely.", "structures": "The lowest few forms of each molecule and the lowest path's saddles were relaxed in ωB97X-D3(BJ), in def2-TZVP with def2-SVP on C and H. So were that path's intermediates, and the reactants' complex and the deepest one where the potential binds them by over 34 kJ/mol, in one whole spin. That functional also gave the harmonic vibrations (by finite differences), the dipoles, the Mayer bond orders and the Hirshfeld charges, whose free atoms are spherical, spin-restricted Hartree–Fock ones.", "energies": "Single points on those structures in def2-TZVPD, with no counterpoise correction. ωB97M-V is the main method, and each molecule has the spin that is lowest in it. Open shells are unrestricted, and so is a singlet saddle, pair's complex or molecule with a partly filled d shell, where ωB97X-D3(BJ) finds that lower. Those states were tested for stability only in that functional, from which the others start. The d⁰ molecules of Cr, Ru and Os were tested too, unless a doubt says otherwise, but are taken as open shells only where all four functionals prefer that by 8 kJ/mol or more, since exact exchange favours it. Other singlet molecules are restricted and untested. r²SCAN has no exact exchange, and usually puts barriers too low. Spin–orbit coupling is left out, but for the levels of free O, OH and halogen atoms, which are from separate first-order PBE0 runs in our DFT code.", "thermal_terms": "Ideal gases at 1 bar, of rigid rotors with unscaled harmonic vibrations, each in one conformer. The entropy of modes under about 100 cm⁻¹ is damped by Grimme's formula. All the methods share these terms.", "rates": "Transition-state theory from the free reactants over each saddle, with Eckart's tunnelling. That is in series with their meeting, as hard spheres 5 Å across, and with the products' parting, by detailed balance with such a meeting (or for a single product, with its falling apart at kT/h). They're forward rates, in the limit of high pressure, with any complex in a steady state. An error of 10 kJ/mol changes one eightfold at 300 °C. The shared entropies' error can be tenfold too, and isn't in the spread."}, "known_errors": ["Against measurements on small molecules, ωB97M-V missed three of our five marks. Its reaction enthalpies are off by 7 kJ/mol on average (8%) in 27 cases with no transition metal, which passed, and by 20 (24%) in 14 with one, which missed. Its 16 rates of abstraction are off threefold on average, which passed. Its 12 other rates are off twentyfold, and their changes between like cases by 106%, which missed. The worst are its only two of transition metals: Ti(NMe2)4 with NH3 is ten million times too slow, for no known reason, and Fe(CO)4 with H2, which changes spin, 20,000 times too fast. Its 20 activation energies are off by 7 kJ/mol (42%), which missed. In that order CCSD(T), which lacks that Ti case, is off by 6%, 16%, elevenfold, eightfold and 21%. Four more cases have no calculated rate. Nearly all the rates are of silanes and germanes, and none is of Mo, W, Ru, Rh or Ir, nor of an exchange between centres, a silylation, an addition to an oxo or a transfer of O.", "In 47 random cases with a rate, most of them small, a separate search from other random starts gave one over ten times higher in 1 (2%), by 300,000 times, and over ten times lower in 2.", "DFT refines only the potential's lowest saddle for a stage, unless that fails. ", "No site's model was checked against a measurement on a surface. So a small difference between two sites may be chance."], "molecules": {"Hf(CH3)2Cp2": {"spin": "singlet", "reacting_bonds": ["Hf–C 2.25 Å, order 1.07"], "charges_e": ["Hf +0.53"], "dipole_D": 1.9, "symmetry_number": 2}, "Si(O)(OSiH3)2": {"spin": "singlet", "dipole_D": 2.97, "symmetry_number": 2}, "Hf(OSi(CH3)(OSiH3)2)(CH3)Cp2": {"spin": "singlet", "reacting_bonds": ["Hf–O 1.98 Å, order 0.90", "Si–C 1.85 Å, order 1.22"], "charges_e": ["Hf +0.58", "Si +0.54"], "dipole_D": 2.76, "symmetry_number": 1}}, "the_parted_bond_in_the_product": "Hf–C 4.41 Å, order 0.00", "reaction_enthalpy_at_298_K_kJ_mol": {"ωB97M-V": -396.8, "PW6B95-D3(BJ)": -399.4, "PBE0-D3(BJ)": -399.2, "r²SCAN-D4": -392.2, "range": "7.2 kJ/mol, 2% of their mean size", "signs": "agree"}, "of_which_zero_point_kJ_mol": 11.6, "reaction_entropy_at_298_K_J_mol_K": -203.9, "ωB97M-V_reaction_free_energy_at_1_bar_kJ_mol": {"100 °C": -320.1, "200 °C": -298.9, "300 °C": -277.8, "400 °C": -256.7}, "paths": [{"whole_spin": "singlet", "tries": 88, "path": "The lowest found. A lower one may exist.", "stages": [{"no_barrier": "On the potential the free reactants can fall together into the product with no barrier. ωB97X-D3(BJ) single points at 21 places on that approach, from +8 to -415 kJ/mol over those molecules in their lowest spins, show none over 4 kJ/mol, though one between two of them wouldn't show, and that functional and basis tend to bind more than ωB97M-V does."}], "lowest_complexes_found": [{"what": "the reactants' complex", "enthalpy_over_the_free_reactants_at_298_K_kJ_mol": {"ωB97M-V": -90.5, "PW6B95-D3(BJ)": -94.2, "PBE0-D3(BJ)": -102.0, "r²SCAN-D4": -93.2, "range": "11.5 kJ/mol, 12% of their mean size", "signs": "agree"}, "entropy_at_298_K_J_mol_K": -201.9, "parting": ["Hf–C 2.46 Å, order 0.63"], "forming": ["Hf–O 4.42 Å, order 0.02", "Si–C 1.94 Å, order 0.83"], "charge_on_the_first_reactants_atoms_e": 0.53}]}], "rates": {"no_saddle": "The methods enter only by the reaction's free energy, so their agreement says nothing of the rate's error.", "°C": [100, 200, 300, 400], "log10_rate_constant_cm3_per_molecule_and_s": {"hard spheres": [-9.7, -9.6, -9.6, -9.5]}, "ωB97M-V_log10_chance_per_collision": [0.0, 0.0, 0.0, 0.0], "ωB97M-V_limited_at_300_°C_by": "the reactants' meeting, so this is only a ceiling, and the need to line up can make the real rate far lower"}, "run_times": ["search over shapes, conformers and spins, with the learned potential OrbMol-v2, 2 runs (29 to 41 atoms): 193 to 308 s each on 16 vCPUs (AMD EPYC, Intel Xeon).", "ωB97X-D3(BJ) relaxations and vibrations, and single points in four functionals, in PySCF, 2 runs (12 to 29 atoms): 532 to 4,411 s each on 8 vCPUs (AMD EPYC).", "search over shapes, conformers and spins, with the learned potential OrbMol-v2 (12 atoms): 47 s on 4 vCPUs (AMD EPYC).", "ωB97X-D3(BJ) relaxations and vibrations, and single points in four functionals, in PySCF (41 atoms): 18,230 s on 32 vCPUs (AMD EPYC).", "search for a reaction's path, with the learned potential OrbMol-v2 (41 atoms): 3,019 s on 16 vCPUs (AMD EPYC).", "ωB97X-D3(BJ) single points along a path, in PySCF (41 atoms): 2,092 s on 32 vCPUs (AMD EPYC).", "ωB97X-D3(BJ) relaxation of a complex, its vibrations, and single points in four functionals, in PySCF (41 atoms): 8,920 s on 32 vCPUs (AMD EPYC)."]}